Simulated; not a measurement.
{"formula": "LaSe2", "space_group": "P4bm", "property": "Bader charges", "method": {"name": "r²SCAN+rVV10, with Bader's analysis of the density", "program": "our DFT code", "known_error": "In our tests on over 100 crystals, our DFT code's and VASP's mean charges of an element differed by 0.01 e in the median, and by about 0.3 e at most, in perchlorates, where our DFT code's match a calculation with all the electrons."}, "notes": ["Sites are numbered by element in the order of the structure's list, and are given only where an element's atoms differ by 0.05 e or more.", "A Bader charge is not an oxidation state: in a salt it's usually smaller, and in an alloy it also counts how the atoms share the space.", "Our own script averages the atoms' charges, and gives any maximum of the density on a bond between two like atoms of a non-metal or metalloid to those atoms."], "caution": "The crystal's structure or ground state is in some doubt; see the notes after the results.", "values": {"mean_charges_e": {"La": 1.83, "Se": -0.92}, "charges_of_unlike_sites_e": {"Se1": -1.23, "Se2": -1.22, "Se3": -1.22, "Se4": -0.61}, "mean_basin_volumes_Å3": {"La": 20.9, "Se": 28.4}}, "structure": {"cell": {"a": 8.51, "c": 8.592}, "sites": [["La", "2a", 0, 0, 0], ["La", "2b", 0.5, 0, 0.0032], ["La", "4c", 0.2375, 0.7375, 0.5545], ["Se", "2a", 0, 0, 0.6401], ["Se", "2b", 0.5, 0, 0.6455], ["Se", "4c", 0.2466, 0.7466, 0.9117], ["Se", "8d", 0.0379, 0.2535, 0.2759]], "relaxed_in": "r²SCAN+rVV10", "starting_structure": "a guess, made by putting other elements into another crystal's structure, and relaxing or resizing it with learned potentials"}, "ground_state": {"method": "r²SCAN+rVV10", "program": "our DFT code", "energy_above_hull_meV_per_atom": 0, "magnetic_order": "none"}, "notes_on_the_results": {"notes": ["The remaining notes are on the crystal's structure and ground state.", "In r²SCAN+rVV10, a gap as narrow as this crystal's is often half the real one, or less."]}, "run_times": {"this_property": ["Our DFT code, r²SCAN+rVV10 single point with Bader charges (24 atoms, 54 k-points): 3.0 min on 4 vCPUs (Intel Xeon)."]}}